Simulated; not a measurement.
{"material": "Pn-3m Ag₂O(110) on Fm-3m NaI(100)", "family": "junctions of semiconductors and insulators", "design": {"substrate": "NaI", "film": "Ag2O", "fit": 1}, "method": "One abrupt interface between two stoichiometric slabs in vacuum, at 0 K, with the film strained to the substrate. Indices are on the axes of each space group's standard setting. Each crystal was relaxed beforehand in r²SCAN+rVV10 in VASP. The learned potential PET-MAD ranked its faces and endings, and with D3 chose the arrangement, and but for magnetic metals and some other magnets set the film's thinning and inner displacements and each slab's far face, which DFT holds as they are. r²SCAN+rVV10 in our DFT code (PAW, 480 eV, dipole correction) relaxed up to 6 Å on each side of the interface, and the same atoms of each slab alone, for up to three pairs of endings. The values are those of the pair with the highest work of separation less the cost of its two cuts, which is the potential's less what the bare slabs gain in DFT. Band edges are those of the unstrained bulk crystals in HSE06, plus any spin–orbit shift from r²SCAN in VASP, lined up by the atoms' potentials in each slab's middle, and followed to the interface along any field there.", "check_against_measurements": {"summary": "The valence offsets were compared with published measurements on 103 pairs, whatever face was measured, and the conduction offsets on 40, many of them derived from measured gaps. They were 0.91 and 0.93 eV off (root mean square). Half of the valence offsets were within 0.38 eV, but 19 missed by over 1 eV, and the worst by 3.9 eV. Sorted afterwards, those with a face that is said to be made neutral by a partly filled plane, or with a warning of a field, did no better than predicting no change, and those with a gap of over 6 eV were about 1.2 eV off. The work and the dipole are unchecked. About a fifth of the library was added after this comparison: most of its magnets, ordered alloys and semimetals, every crystal of over 24 atoms, and those with Pr, Nd or a noble gas.", "properties": {"valence offset": {"bar": "missed, with a mean error in a change of 0.92 eV, against a bar of 0.35 and 1.76 for predicting no change", "least_change_taken_as_resolved": "0.95 eV"}, "conduction offset": {"bar": "missed, with a mean error in a change of 0.70 eV, against a bar of 0.35 and 1.42 for predicting no change", "least_change_taken_as_resolved": "0.95 eV"}}}, "known_limit": "Our DFT code often warns that a k-mesh, which is shifted off Γ, lacks the crystal's symmetry. For 107 bulk crystals with that warning, the HSE06 gaps were within 0.1 eV of VASP's. Its effect on the slabs is untested.", "warnings": ["Nothing tests how far the two crystals would react in time, or whether this interface could be grown. Other faces, endings or oxygen contents can give very different values."], "caution": "Some of these results are doubtful; see the notes after them.", "substrate": {"formula": "NaI", "space_group": "Fm-3m", "lattice_lengths_A": [6.381, 6.381, 6.381], "face": "(100)", "cells_in_the_ending": 1, "outer_planes_before_relaxing": "NaI, NaI at 3.2 Å", "on_the_relaxed_bare_face": "each element's outermost atom lies at a depth of 0.0 Å for I and 0.2 Å for Na", "hse06_gap_eV": 4.47, "r2scan_rvv10_gap_without_spin_orbit_coupling_eV": 4.49, "spin_orbit_coupling_included": true, "bare_ionisation_energy_eV": 6.15, "bare_electron_affinity_eV": 1.68}, "film": {"formula": "Ag2O", "space_group": "Pn-3m", "lattice_lengths_A": [4.729, 4.729, 4.729], "face": "(110)", "cells_in_the_ending": 1, "outer_planes_before_relaxing": "Ag, Ag₂O₂ at 1.7 Å (the cut goes through a plane of Ag₂, and leaves it partly filled, with Ag)", "on_the_relaxed_bare_face": "each element's outermost atom lies at a depth of 0.0 Å for Ag and 0.5 Å for O", "note": "The lattice lengths are the unstrained crystal's, and the bare levels the strained film's.", "hse06_gap_eV": 1.03, "r2scan_rvv10_gap_without_spin_orbit_coupling_eV": 0.24, "spin_orbit_coupling_included": true, "bare_ionisation_energy_eV": 5.03, "bare_electron_affinity_eV": 4.0}, "fit": "2 cells of Ag₂O(110) on 3 of NaI(100), with [001] along [011], in 61.1 Å² and 120 atoms; the film is strained by +1.2% and −4.6% in the plane and +3.4% along its normal", "values": {"valence_offset_eV": 0.7, "conduction_offset_eV": -2.74, "work_of_separation_J_per_m2": 0.75, "shortest_distance_across_A": 2.21, "interface_dipole_eV": -0.42, "alignment": "straddling (type I), with the lower conduction edge in Ag₂O and the higher valence edge in Ag₂O"}, "standard_errors": {}, "definitions": {"valence_offset_eV": "The film's valence edge less the substrate's.", "conduction_offset_eV": "The film's conduction edge less the substrate's.", "work_of_separation_J_per_m2": "The energy to part the interface into two relaxed slabs, with the film still strained.", "shortest_distance_across_A": "The shortest distance between an atom of the substrate and one of the film.", "interface_dipole_eV": "How far joining raises the film's levels against the substrate's, from where a common vacuum level puts them."}, "search": ["the learned potential PET-MAD, with D3's dispersion, relaxed 32 placings, and has a work of separation of 0.76 J/m² for this one", "NaI ends, before relaxing and in one cell of its face, in NaI, NaI at 3.2 Å", "Ag₂O ends, before relaxing and in one cell of its face, in Ag, Ag₂O₂ at 1.7 Å (the cut goes through a plane of Ag₂, and leaves it partly filled, with Ag)"], "other_endings": [], "bonding": "shortest distance across 2.21 Å (O–Na, the film's atom first); contacts within 1.17 times their covalent radii and 0.7 Å of both atoms' shortest: O–Na 3.3 per nm² at 2.21–2.27 Å, Ag–I 3.3 per nm² at 2.67–2.72 Å, Ag–Na 1.6 per nm² at 2.98 Å", "structure": {"cell_A": [[4.512, 0.0, 0.0], [0.0, 13.536, 0.0], [0.0, 0.0, 56.0]], "symbols": "Na I Na I Na I Na I Na I Na I Na I Na I Na I Na I Na I Na I Na I Na I Na I Na I Na I Na I Ag Ag Ag O O Ag Ag Ag Ag O O Ag Ag Ag Ag O O Ag Ag Ag Ag O O Ag Ag Ag Ag O O Ag Ag Ag Ag O O Ag Ag Ag Ag O O Ag Ag Ag Ag O O Ag Ag Ag Ag O O Ag Ag Ag Ag O O Ag Ag Ag Ag O O Ag Ag Ag Ag O O Ag Ag Ag Ag O O Ag Ag Ag Ag O O Ag", "substrate_atoms": 36, "positions_from_the_learned_potential_A": [[2.26, 2.26, 7.74], [0.01, 13.53, 7.57], [0.01, 0.0, 10.78], [2.26, 2.26, 10.84], [2.26, 2.26, 14.0], [0.0, 0.0, 14.0], [0.0, 0.0, 17.19], [2.26, 2.26, 17.19], [2.25, 2.24, 20.43], [0.0, 0.04, 20.43], [4.5, 12.51, 25.0], [2.51, 2.33, 23.81], [2.26, 6.77, 7.74], [0.01, 4.51, 7.57], [0.01, 4.52, 10.78], [2.26, 6.77, 10.84], [2.26, 6.77, 14.0], [0.0, 4.51, 14.0], [0.0, 4.51, 17.19], [2.26, 6.77, 17.19], [2.23, 6.68, 20.31], [4.49, 4.53, 20.56], [0.27, 4.77, 24.75], [2.27, 6.96, 23.7], [2.26, 11.28, 7.74], [0.01, 9.02, 7.57], [0.01, 9.03, 10.78], [2.26, 11.28, 10.84], [2.26, 11.28, 14.0], [0.0, 9.02, 14.0], [0.0, 9.02, 17.19], [2.26, 11.28, 17.19], [2.26, 11.41, 20.3], [4.5, 8.99, 20.25], [4.45, 9.19, 23.16], [2.24, 11.22, 23.44], [1.38, 1.69, 48.43], [2.98, 13.32, 47.45], [2.98, 10.34, 47.42], [3.8, 1.68, 47.92], [1.59, 11.83, 47.63], [0.51, 11.84, 45.91], [0.1, 1.67, 45.9], [2.62, 10.14, 44.25], [2.61, 13.53, 44.24], [3.8, 11.84, 44.23], [1.42, 1.69, 44.27], [0.39, 1.68, 42.5], [0.39, 11.83, 42.5], [2.65, 13.52, 40.78], [2.64, 10.14, 40.77], [3.8, 1.68, 40.77], [1.49, 11.83, 40.77], [0.39, 11.83, 39.05], [0.39, 1.68, 39.05], [2.65, 10.13, 37.32], [2.64, 13.52, 37.31], [3.8, 11.83, 37.32], [1.49, 1.68, 37.32], [0.39, 1.68, 35.59], [0.39, 11.83, 35.59], [2.65, 13.52, 33.86], [2.64, 10.14, 33.86], [3.8, 1.68, 33.86], [1.49, 11.83, 33.86], [0.39, 11.83, 32.13], [0.39, 1.68, 32.13], [2.59, 10.09, 30.41], [2.68, 13.48, 30.48], [3.79, 11.76, 30.4], [1.59, 1.69, 30.47], [0.32, 1.6, 28.85], [0.19, 11.77, 28.55], [2.38, 13.46, 27.2], [2.38, 10.2, 26.97], [3.66, 1.56, 27.17], [1.15, 11.86, 26.75], [0.8, 8.04, 25.74], [1.38, 8.46, 48.43], [2.98, 6.55, 47.45], [2.98, 3.57, 47.42], [3.8, 8.45, 47.92], [1.59, 5.06, 47.63], [0.51, 5.07, 45.91], [0.1, 8.44, 45.9], [2.62, 3.37, 44.25], [2.61, 6.76, 44.24], [3.8, 5.07, 44.23], [1.42, 8.45, 44.27], [0.39, 8.45, 42.5], [0.39, 5.06, 42.5], [2.65, 6.75, 40.78], [2.64, 3.37, 40.77], [3.8, 8.45, 40.77], [1.49, 5.06, 40.77], [0.39, 5.06, 39.05], [0.39, 8.44, 39.05], [2.65, 3.37, 37.32], [2.64, 6.75, 37.31], [3.8, 5.06, 37.32], [1.49, 8.45, 37.32], [0.39, 8.45, 35.59], [0.39, 5.06, 35.59], [2.65, 6.75, 33.86], [2.64, 3.37, 33.86], [3.8, 8.45, 33.86], [1.49, 5.06, 33.86], [0.39, 5.06, 32.13], [0.39, 8.44, 32.13], [2.73, 3.4, 30.42], [2.63, 6.75, 30.35], [3.88, 5.11, 30.34], [1.41, 8.41, 30.35], [0.19, 8.53, 28.68], [0.35, 5.04, 28.52], [2.64, 6.61, 27.24], [2.56, 3.36, 27.24], [3.6, 8.49, 26.93], [1.36, 4.99, 26.73], [0.69, 1.85, 25.72]], "relaxed_positions_A": [[2.26, 2.26, 7.74], [0.01, 13.53, 7.57], [0.01, 0.0, 10.78], [2.26, 2.26, 10.84], [2.26, 2.26, 14.0], [0.0, 0.0, 14.0], [0.0, 0.0, 17.19], [2.26, 2.26, 17.19], [2.24, 2.25, 20.46], [-0.0, 0.05, 20.4], [4.46, 12.53, 25.04], [2.52, 2.33, 23.83], [2.26, 6.77, 7.74], [0.01, 4.51, 7.57], [0.01, 4.52, 10.78], [2.26, 6.77, 10.84], [2.26, 6.77, 14.0], [0.0, 4.51, 14.0], [0.0, 4.51, 17.19], [2.26, 6.77, 17.19], [2.23, 6.7, 20.33], [4.49, 4.53, 20.56], [0.25, 4.75, 24.74], [2.29, 6.96, 23.74], [2.26, 11.28, 7.74], [0.01, 9.02, 7.57], [0.01, 9.03, 10.78], [2.26, 11.28, 10.84], [2.26, 11.28, 14.0], [0.0, 9.02, 14.0], [0.0, 9.02, 17.19], [2.26, 11.28, 17.19], [2.25, 11.42, 20.31], [4.5, 9.0, 20.26], [4.45, 9.21, 23.19], [2.23, 11.26, 23.44], [1.39, 1.68, 48.41], [2.98, 13.31, 47.43], [2.98, 10.33, 47.4], [3.8, 1.67, 47.9], [1.59, 11.82, 47.61], [0.51, 11.83, 45.89], [0.1, 1.66, 45.89], [2.62, 10.13, 44.23], [2.62, 13.52, 44.22], [3.8, 11.83, 44.22], [1.43, 1.68, 44.26], [0.39, 1.67, 42.49], [0.39, 11.82, 42.49], [2.65, 13.51, 40.76], [2.65, 10.13, 40.76], [3.8, 1.67, 40.76], [1.49, 11.82, 40.76], [0.39, 11.82, 39.03], [0.39, 1.67, 39.03], [2.65, 10.12, 37.3], [2.65, 13.51, 37.3], [3.8, 11.82, 37.3], [1.49, 1.67, 37.3], [0.39, 1.67, 35.57], [0.39, 11.82, 35.57], [2.65, 13.51, 33.84], [2.65, 10.13, 33.84], [3.8, 1.67, 33.84], [1.49, 11.82, 33.84], [0.39, 11.82, 32.11], [0.39, 1.67, 32.11], [2.58, 10.08, 30.4], [2.68, 13.48, 30.47], [3.78, 11.74, 30.4], [1.6, 1.69, 30.47], [0.34, 1.61, 28.85], [0.21, 11.78, 28.57], [2.39, 13.45, 27.24], [2.38, 10.18, 27.02], [3.68, 1.56, 27.17], [1.16, 11.85, 26.76], [0.82, 8.01, 25.77], [1.39, 8.45, 48.41], [2.98, 6.54, 47.43], [2.98, 3.56, 47.4], [3.8, 8.44, 47.9], [1.59, 5.06, 47.61], [0.51, 5.06, 45.89], [0.1, 8.43, 45.89], [2.62, 3.36, 44.23], [2.62, 6.75, 44.22], [3.8, 5.06, 44.22], [1.43, 8.45, 44.26], [0.39, 8.44, 42.49], [0.39, 5.05, 42.49], [2.65, 6.74, 40.76], [2.65, 3.36, 40.76], [3.8, 8.44, 40.76], [1.49, 5.05, 40.76], [0.39, 5.05, 39.03], [0.39, 8.43, 39.03], [2.65, 3.36, 37.3], [2.65, 6.74, 37.3], [3.8, 5.05, 37.3], [1.49, 8.44, 37.3], [0.39, 8.44, 35.57], [0.39, 5.05, 35.57], [2.65, 6.74, 33.84], [2.65, 3.36, 33.84], [3.8, 8.44, 33.84], [1.49, 5.05, 33.84], [0.39, 5.05, 32.11], [0.39, 8.43, 32.11], [2.73, 3.41, 30.42], [2.63, 6.75, 30.35], [3.88, 5.11, 30.33], [1.4, 8.4, 30.33], [0.18, 8.51, 28.67], [0.36, 5.03, 28.52], [2.64, 6.58, 27.32], [2.57, 3.37, 27.3], [3.59, 8.47, 26.92], [1.34, 4.98, 26.72], [0.72, 1.86, 25.74]], "largest_force_eV_per_A": 0.029}, "notes_on_the_results": {"warnings": ["Ag₂O's bare levels, and so the dipole, are those of its partly filled plane, and may be far from a real surface's. So may the line-up, where the crystals hardly bond.", "The joined cell has rearranged, moving an atom of Na in NaI by 1.8 Å, and another search could end elsewhere.", "Alone, the slab of Ag₂O has rearranged, moving an atom of Ag by 1.4 Å. Its bare levels are that slab's, and the work is measured against it."]}, "run_times": ["structure search with the learned potential PET-MAD and D3 (120 atoms): 209 s on 16 vCPUs (AMD EPYC).", "r²SCAN+rVV10 potentials and edges of a bulk crystal in our DFT code, 2 runs (2 to 6 atoms): 4 to 7 s each on 16 vCPUs (AMD EPYC, Intel Xeon).", "HSE06 band edges of a bulk crystal in our DFT code, 2 runs (2 to 6 atoms): 5 to 6 s each on 16 vCPUs (AMD EPYC).", "r²SCAN+rVV10 relaxation of a slab in our DFT code, 3 runs (36 to 120 atoms): 20 to 251 s each on 16 vCPUs (AMD EPYC).", "r²SCAN+rVV10 single point of a slab in our DFT code, 3 runs (36 to 120 atoms): 14 to 239 s each on 16 vCPUs (AMD EPYC)."]}